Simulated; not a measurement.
{"series": "P at the Σ5 (210)[001] symmetric tilt boundary of fcc metals", "what_changes": "the host", "about": "These values are gathered from the members' own records, and the series may have further members that aren't given here. A pair of members is compared in the methods that have both. The methods disagree on it if two put it in opposite orders, each by more than any stated margin, and it's otherwise too close to tell if one is within that margin. Signs are counted likewise. A percentage is null where the mean size is within the margin. Agreement between methods doesn't show that they're right.", "quantities": [{"quantity": "segregation energy, in eV: the guest's lowest form at the boundary less its lowest in the bulk, so negative where it's bound", "methods_and_checks": ["r²SCAN relaxations, from a learned potential's search, with the other methods as single points on those structures, scaled to their own lattices. They're at 0 K, with one guest in a small periodic cell. In our tests on 14 cases in metals, twice the area moved the lowest segregation energy by 0.04 eV on average (6% of the mean size, and at most 0.20 eV), and the change in the work of separation by 0.05 eV on average (5% of the mean size, and at most 0.39 eV). Harder searches on other potentials found a form over 0.05 eV lower, in the bulk or at the boundary, in none of 40 random cases, and on the faces in 1 of 40. This sort missed its lab check, of segregation energies in metals. Differences between guests' enthalpies in one metal were off by 0.43 eV, or 139% of their measured size. The median of three of our higher-energy boundaries stood for a polycrystal. Ours is the lowest site's energy at 0 K, while a measurement is made hot, and averages over many sites."], "members": [{"member": "Cu", "r²SCAN": -0.9, "PBEsol": -0.86, "RPBE": -0.79}, {"member": "Rh", "r²SCAN": -1.89, "PBEsol": -1.9, "RPBE": -1.84}, {"member": "Ir", "r²SCAN": -2.19, "PBEsol": -2.13, "RPBE": -1.97}], "agreement": {"margin": 0.05, "all methods": {"on_each_member's_sign": {"agree": 3, "disagree": 0}, "on_each_pair's_order": {"agree": 3, "disagree": 0}}, "PBEsol against r²SCAN": {"on_each_member's_sign": {"agree": 3, "disagree": 0}, "on_each_pair's_order": {"agree": 3, "disagree": 0}, "mean_difference": 0.03, "mean_absolute_difference_as_percent_of_the_mean_size": 2.2, "mean_absolute_difference_in_changes_between_members_as_percent_of_their_mean_size": 5.4}, "RPBE against r²SCAN": {"on_each_member's_sign": {"agree": 3, "disagree": 0}, "on_each_pair's_order": {"agree": 3, "disagree": 0}, "mean_difference": 0.127, "mean_absolute_difference_as_percent_of_the_mean_size": 7.6, "mean_absolute_difference_in_changes_between_members_as_percent_of_their_mean_size": 13.2}}}, {"quantity": "change in the ideal work of separation, in eV for each guest, when the boundary is parted into two free faces, with the guest in its lowest form on or just under either face", "methods_and_checks": ["r²SCAN relaxations, from a learned potential's search, with the other methods as single points on those structures, scaled to their own lattices. They're at 0 K, with one guest in a small periodic cell. In our tests on 14 cases in metals, twice the area moved the lowest segregation energy by 0.04 eV on average (6% of the mean size, and at most 0.20 eV), and the change in the work of separation by 0.05 eV on average (5% of the mean size, and at most 0.39 eV). Harder searches on other potentials found a form over 0.05 eV lower, in the bulk or at the boundary, in none of 40 random cases, and on the faces in 1 of 40. This sort passed its lab check, of the sign of a guest's effect on cohesion in metals. Most of those measurements are loose, and the size of the change is unchecked."], "members": [{"member": "Cu", "r²SCAN": -0.7, "PBEsol": -0.57, "RPBE": -0.52}, {"member": "Rh", "note": "In r²SCAN, on the faces, the cell without the guest is magnetic, which may be an artefact.", "r²SCAN": -0.74, "PBEsol": -0.72, "RPBE": -0.59}, {"member": "Ir", "note": "So its faces are metastable, and the value of a guest that disturbs them is unsure by up to about 0.5 eV.", "r²SCAN": -1.97, "PBEsol": -1.8, "RPBE": -1.84}], "agreement": {"margin": 0.05, "all methods": {"on_each_member's_sign": {"agree": 3, "disagree": 0}, "on_each_pair's_order": {"agree": 2, "disagree": 0, "too_close_to_tell": 1}}, "PBEsol against r²SCAN": {"on_each_member's_sign": {"agree": 3, "disagree": 0}, "on_each_pair's_order": {"agree": 2, "disagree": 0, "too_close_to_tell": 1}, "mean_difference": 0.107, "mean_absolute_difference_as_percent_of_the_mean_size": 9.4, "mean_absolute_difference_in_changes_between_members_as_percent_of_their_mean_size": 11.8}, "RPBE against r²SCAN": {"on_each_member's_sign": {"agree": 3, "disagree": 0}, "on_each_pair's_order": {"agree": 2, "disagree": 0, "too_close_to_tell": 1}, "mean_difference": 0.153, "mean_absolute_difference_as_percent_of_the_mean_size": 13.5, "mean_absolute_difference_in_changes_between_members_as_percent_of_their_mean_size": 3.9}}}]}